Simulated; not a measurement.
{"property": "migration barrier, by several methods", "host": "InGaAs2", "host_structure": "ordered zinc-blende", "defect": "interstitial B", "charge": 1, "unpaired_electrons": 0, "definition": "The highest point of the lowest path that was found on which the guest can travel without end in at least one direction, counted from the defect's lowest form (a form is a relaxed local minimum), at a fixed charge and spin. As for diffusion in equilibrium, the path needn't pass through that form, though a guest that starts there has to get out of it first. The guest may take a host atom's site while that atom stays beside it (within 3.3 Å for the lowest form, unless the path has a lower one, and about 4.7 Å on the way, or 0.3 Å more in the larger cell). It leaves out the energy to form the defect, and any trapping at others. That path is r²SCAN's, for travel within the (0 0 1) plane. A rough first look in r²SCAN tried the charges +3, +1 and −1. This one was taken as the lowest of those over part of the gap. It needn't be the stable one at a given Fermi level.", "in_every_method": "The structures are r²SCAN's, in fixed supercells on the host's r²SCAN lattice, and the other methods' values are at those. A method shares the doubts of those that it builds on. There is no zero-point, thermal or spin–orbit term, and the two functionals have no added dispersion term. The values are for supercells with no spin polarisation, and a state with opposite moments on two parts of the defect can be lower. A charged cell has a uniform background, and no correction, which would nearly cancel in a barrier.", "check_against_measurements": "The measured barriers were of guests and vacancies, mostly in silicon, all under 2.1 eV, and none of a halogen. RPA+ and CCSD(T) came no nearer than r²SCAN. The search can miss a lower form or path, which no later method would mend, and a measured barrier can include trapping or be along a harder direction.", "methods": [{"method": "r²SCAN", "program": "dft", "how": "Plane-wave PAW DFT, on the host's r²SCAN lattice, with the supercell fixed and all atoms free. Forms were relaxed from many starts and joined by climbing-image elastic bands, in r²SCAN at 420 eV, in 64 sites with 2×2×2 k-points. The search then went on from its low forms and hops in 144 sites with one mean-value k-point. In all it took 129 relaxations and 90 bands in r²SCAN. r²SCAN's barrier is from single points on the deciding structures, at 520 eV with 2×2×2 k-points. Those runs were made earlier, and aren't among the times below.", "known_error": "It missed 20 measured barriers in covalent semiconductors by 0.11 eV on average (at worst 0.75 too low).", "barrier_eV": 1.01}, {"method": "HSE06", "program": "dft", "how": "r²SCAN's value, plus the change from r²SCAN to HSE06 in self-consistent single points, in 64 sites at 520 eV with 2×2×2 k-points.", "known_error": "It missed 20 measured barriers in covalent semiconductors by 0.14 eV on average (at worst 0.76 too low).", "barrier_eV": 1.1}, {"method": "RPA+ on r²SCAN's orbitals", "program": "dft", "how": "r²SCAN's value, plus the change from r²SCAN to exact exchange with random-phase correlation and a local short-range correction, evaluated once on r²SCAN's orbitals. That is for the whole cell of 64 sites at 500 eV, without the cores' correlation, at the one k-point (½, ½, 0).", "known_error": "It missed 19 measured barriers in covalent semiconductors by 0.11 eV on average (at worst 0.78 too low). Another k-point moved its change by up to 0.24 eV in a test with a small gap, and by 0.03 or less in four others.", "barrier_eV": 0.99, "each_run_with_its_scf": ["35.0 minutes on 32 vCPUs, with 27 GiB", "39.5 minutes on 32 vCPUs, with 27 GiB"]}, {"method": "RPA+ on HSE06's orbitals", "program": "dft", "how": "HSE06's value, plus the change from HSE06 to exact exchange with random-phase correlation and a local short-range correction, evaluated once on HSE06's orbitals. That is for the whole cell of 64 sites at 500 eV, without the cores' correlation, at the one k-point (½, ½, 0).", "known_error": "It missed 20 measured barriers in covalent semiconductors by 0.11 eV on average (at worst 0.77 too low). Other k-points moved its change by up to 0.05 eV in five hops in Si and Ge.", "doubts": ["Some of these results are doubtful; see the notes after them."], "barrier_eV": 1.0, "each_run_with_its_scf": ["52.1 minutes on 60 vCPUs, with 48 GiB", "50.2 minutes on 60 vCPUs, with 49 GiB"], "notes_on_the_results": {"doubts": ["The program warned of gap_may_close, as given below."]}}, {"method": "CCSD(T) embedded in RPA+", "program": "dft", "how": "The value in RPA+ on HSE06's orbitals, plus the change when coupled cluster with singles, doubles and perturbative triples replaces it for a region around the defect, in the same cell and at the same k-point. It keeps about 8 to 11 virtual natural orbitals for each occupied one, with an MP2 correction for more. The rest of the crystal stays in RPA+.", "known_error": "It missed 20 measured barriers in covalent semiconductors by 0.11 eV on average (at worst 0.73 too low). A larger region or more virtual orbitals moved it by up to 0.03 eV in five simple closed-shell hops.", "why_null": "It wasn't run, since a region of whole shells, with all the nearest neighbours of the atoms that change, would have over about 48 occupied orbitals, the limit that was set for these machines' memory.", "barrier_eV": null}], "warnings_in_those_runs": {"gap_may_close": "In an SCF for embedding: The band gap may be spurious or overestimated because this calculation uses exact exchange with too few k-points."}, "structures": {"about": "r²SCAN's places in the smaller cell, in Å, of the atoms near the change, at the minimum and then at the saddle, where like atoms are paired by nearness. The saddle needn't lie beside the minimum, so the arrows needn't show a single hop, and an atom's periodic image may be nearer to the guest than the place that is shown.", "unit_cell_ang": [[4.153, 0.0, 0.0], [0.0, 4.153, 0.0], [0.0, 0.0, 5.924]], "supercell_ang": [[0.0, 0.0, 11.847], [8.305, 8.305, 5.924], [-8.305, 8.305, -5.924]], "atoms": ["B 0.00 0.00 0.00 → 0.77 -1.30 0.53", "Ga 1.39 1.40 0.00 → 0.77 0.71 -0.20", "As 0.49 -1.46 1.28 → 0.77 -1.31 2.37", "In 2.72 -1.23 2.81 → 3.25 -1.30 3.27", "As -1.45 0.49 -1.28 → -1.36 0.79 -1.42", "Ga 0.71 -3.52 -0.07 → 0.77 -3.32 -0.19", "As 0.90 3.18 1.49 → 0.77 2.76 1.31", "As 3.17 0.91 -1.50 → 2.90 0.79 -1.42", "As 4.89 -1.30 1.34 → 4.96 -1.30 1.33", "As 2.82 -3.30 4.48 → 2.88 -3.45 4.67", "As 2.83 0.76 4.53 → 2.88 0.85 4.67", "In -1.46 -1.35 3.05 → -1.71 -1.30 3.27"]}, "run_times": ["r²SCAN single point, in the DFT code, 2 runs (65 atoms): 37 s each on 16 vCPUs (AMD EPYC).", "HSE06 single point, in the DFT code, 2 runs (65 atoms): 251 to 255 s each on 16 vCPUs (AMD EPYC).", "RPA+ single point on r²SCAN's orbitals, in the DFT code, 2 runs (65 atoms): 2,102 to 2,374 s each on 32 vCPUs (AMD EPYC).", "RPA+ single point on HSE06's orbitals, in the DFT code, with no result, 2 runs (65 atoms): 1,092 to 1,123 s each on 32 vCPUs (AMD EPYC).", "RPA+ single point on HSE06's orbitals, in the DFT code, 2 runs (65 atoms): 3,014 to 3,130 s each on 60 vCPUs (Intel Xeon)."]}